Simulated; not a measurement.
{"series": "P at the Σ11 (113)[1-10] symmetric tilt boundary of fcc metals", "what_changes": "the host", "about": "These values are gathered from the members' own records, and the series may have further members that aren't given here. A pair of members is compared in the methods that have both. The methods disagree on it if two put it in opposite orders, each by more than any stated margin, and it's otherwise too close to tell if one is within that margin. Signs are counted likewise. A percentage is null where the mean size is within the margin. Agreement between methods doesn't show that they're right.", "quantities": [{"quantity": "segregation energy, in eV: the guest's lowest form at the boundary less its lowest in the bulk, so negative where it's bound", "methods_and_checks": ["r²SCAN relaxations, from a learned potential's search, with the other methods as single points on those structures, scaled to their own lattices. They're at 0 K, with one guest in a small periodic cell. In our tests on 14 cases in metals, twice the area moved the lowest segregation energy by 0.04 eV on average (6% of the mean size, and at most 0.20 eV), and the change in the work of separation by 0.05 eV on average (5% of the mean size, and at most 0.39 eV). Harder searches on other potentials found a form over 0.05 eV lower, in the bulk or at the boundary, in none of 40 random cases, and on the faces in 1 of 40. This sort missed its lab check, of segregation energies in metals. Differences between guests' enthalpies in one metal were off by 0.43 eV, or 139% of their measured size. The median of three of our higher-energy boundaries stood for a polycrystal. Ours is the lowest site's energy at 0 K, while a measurement is made hot, and averages over many sites."], "members": [{"member": "Cu", "r²SCAN": -0.25, "PBEsol": -0.23, "RPBE": -0.2}, {"member": "Rh", "r²SCAN": -0.78, "PBEsol": -0.61, "RPBE": -0.85}, {"member": "Ag", "r²SCAN": -0.07, "PBEsol": -0.13, "RPBE": -0.06}, {"member": "Ir", "r²SCAN": -0.98, "PBEsol": -0.98, "RPBE": -0.89}], "agreement": {"margin": 0.05, "all methods": {"on_each_member's_sign": {"agree": 4, "disagree": 0}, "on_each_pair's_order": {"agree": 5, "disagree": 0, "too_close_to_tell": 1}}, "PBEsol against r²SCAN": {"on_each_member's_sign": {"agree": 4, "disagree": 0}, "on_each_pair's_order": {"agree": 6, "disagree": 0}, "mean_difference": 0.0325, "mean_absolute_difference_as_percent_of_the_mean_size": 12.0, "mean_absolute_difference_in_changes_between_members_as_percent_of_their_mean_size": 21.8}, "RPBE against r²SCAN": {"on_each_member's_sign": {"agree": 4, "disagree": 0}, "on_each_pair's_order": {"agree": 5, "disagree": 0, "too_close_to_tell": 1}, "mean_difference": 0.02, "mean_absolute_difference_as_percent_of_the_mean_size": 10.6, "mean_absolute_difference_in_changes_between_members_as_percent_of_their_mean_size": 16.0}}}, {"quantity": "change in the ideal work of separation, in eV for each guest, when the boundary is parted into two free faces, with the guest in its lowest form on or just under either face", "methods_and_checks": ["r²SCAN relaxations, from a learned potential's search, with the other methods as single points on those structures, scaled to their own lattices. They're at 0 K, with one guest in a small periodic cell. In our tests on 14 cases in metals, twice the area moved the lowest segregation energy by 0.04 eV on average (6% of the mean size, and at most 0.20 eV), and the change in the work of separation by 0.05 eV on average (5% of the mean size, and at most 0.39 eV). Harder searches on other potentials found a form over 0.05 eV lower, in the bulk or at the boundary, in none of 40 random cases, and on the faces in 1 of 40. This sort passed its lab check, of the sign of a guest's effect on cohesion in metals. Most of those measurements are loose, and the size of the change is unchecked."], "members": [{"member": "Cu", "r²SCAN": -1.14, "PBEsol": -1.0, "RPBE": -0.92}, {"member": "Rh", "r²SCAN": -1.74, "PBEsol": -1.84, "RPBE": -1.48}, {"member": "Ag", "r²SCAN": -0.71, "PBEsol": -0.67, "RPBE": -0.55}, {"member": "Ir", "r²SCAN": -3.03, "PBEsol": -2.9, "RPBE": -2.78}], "agreement": {"margin": 0.05, "all methods": {"on_each_member's_sign": {"agree": 4, "disagree": 0}, "on_each_pair's_order": {"agree": 6, "disagree": 0}}, "PBEsol against r²SCAN": {"on_each_member's_sign": {"agree": 4, "disagree": 0}, "on_each_pair's_order": {"agree": 6, "disagree": 0}, "mean_difference": 0.0525, "mean_absolute_difference_as_percent_of_the_mean_size": 6.2, "mean_absolute_difference_in_changes_between_members_as_percent_of_their_mean_size": 10.7}, "RPBE against r²SCAN": {"on_each_member's_sign": {"agree": 4, "disagree": 0}, "on_each_pair's_order": {"agree": 6, "disagree": 0}, "mean_difference": 0.222, "mean_absolute_difference_as_percent_of_the_mean_size": 13.4, "mean_absolute_difference_in_changes_between_members_as_percent_of_their_mean_size": 4.4}}}]}